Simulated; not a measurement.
{"series": "added X (10.6 per nm², or 3 for each (1×1) cell of the unreconstructed face), on bare NiSi(010), in the setting Pnma, whose b is the shortest axis", "what_changes": "the halogen X", "about": "These values are gathered from the members' own records, and the series may have further members that aren't given here. A pair of members is compared in the methods that have both. The methods disagree on it if two put it in opposite orders, each by more than any stated margin, and it's otherwise too close to tell if one is within that margin. Signs are counted likewise. A percentage is null where the mean size is within the margin. Agreement between methods doesn't show that they're right.", "quantities": [{"quantity": "the mean energy of 1/2 X₂(g) → X(surface), in eV", "methods_and_checks": ["r²SCAN+rVV10, on the lowest structures that a search on learned potentials and DFT's relaxations found. A mean or a change counts from the starting surface. RPBE and rev-vdW-DF2 are single points on the r²SCAN+rVV10 structures and lattice, and of those only rev-vdW-DF2 has dispersion. The cell keeps the untreated lattice, so a modified layer can be strained. Energies have no zero-point, thermal or spin–orbit terms, and none is a barrier. These values haven't been checked against measurements. "], "members": [{"member": "F", "note": "Back bonds broken in the cell: 10. Added atoms that lie beneath a neighbour: 0. Atoms other than H, N, O, S and halogens that lie over 1.2 Å from the starting places that they best match: 2 Si (up to 2.4 Å; 2 lifted by over 1.5 Å, and at most 1.8). These changes count from a shifted, turned or mirrored copy of the starting surface, which is nearer to this structure. Its own record lists a doubt.", "r²SCAN+rVV10": -4.27, "RPBE": -3.68, "rev-vdW-DF2": -3.98}, {"member": "Cl", "note": "Back bonds broken in the cell: 13. Added atoms that lie beneath a neighbour: 0. Atoms other than H, N, O, S and halogens that lie over 1.2 Å from the starting places that they best match: 2 Si (up to 6.1 Å; 2 lifted by over 1.5 Å, and at most 2.1). New bonds among the surface's own atoms: 2 Ni–Si. Its own record lists a doubt.", "r²SCAN+rVV10": -2.07, "RPBE": -1.41, "rev-vdW-DF2": -1.85}, {"member": "Br", "note": "Back bonds broken in the cell: 13. Added atoms that lie beneath a neighbour: 1. Atoms other than H, N, O, S and halogens that lie over 1.2 Å from the starting places that they best match: 1 Ni (up to 2.3 Å) and 2 Si (up to 7.3 Å; 2 lifted by over 1.5 Å, and at most 4.6). New bonds among the surface's own atoms: 1 Si–Si and 2 Ni–Si. Its own record lists a doubt.", "r²SCAN+rVV10": -1.64, "RPBE": -1.07, "rev-vdW-DF2": -1.45}, {"member": "I", "note": "Back bonds broken in the cell: 14. Added atoms that lie beneath a neighbour: 1. Atoms other than H, N, O, S and halogens that lie over 1.2 Å from the starting places that they best match: 1 Ni (up to 2.3 Å) and 2 Si (up to 7.4 Å; 2 lifted by over 1.5 Å, and at most 5.1). New bonds among the surface's own atoms: 1 Si–Si and 2 Ni–Si. Its own record lists a doubt.", "r²SCAN+rVV10": -1.19, "RPBE": -0.57, "rev-vdW-DF2": -1.05}], "agreement": {"margin": 0.03, "all methods": {"on_each_member's_sign": {"agree": 4, "disagree": 0}, "on_each_pair's_order": {"agree": 6, "disagree": 0}}, "RPBE against r²SCAN+rVV10": {"on_each_member's_sign": {"agree": 4, "disagree": 0}, "on_each_pair's_order": {"agree": 6, "disagree": 0}, "mean_difference": 0.61, "mean_absolute_difference_as_percent_of_the_mean_size": 26.6, "mean_absolute_difference_in_changes_between_members_as_percent_of_their_mean_size": 3.1}, "rev-vdW-DF2 against r²SCAN+rVV10": {"on_each_member's_sign": {"agree": 4, "disagree": 0}, "on_each_pair's_order": {"agree": 6, "disagree": 0}, "mean_difference": 0.21, "mean_absolute_difference_as_percent_of_the_mean_size": 9.2, "mean_absolute_difference_in_changes_between_members_as_percent_of_their_mean_size": 5.0}}}, {"quantity": "the change of the work function, in eV", "methods_and_checks": ["r²SCAN+rVV10, on the lowest structures that a search on learned potentials and DFT's relaxations found. A mean or a change counts from the starting surface. RPBE and rev-vdW-DF2 are single points on the r²SCAN+rVV10 structures and lattice, and of those only rev-vdW-DF2 has dispersion. The cell keeps the untreated lattice, so a modified layer can be strained. Energies have no zero-point, thermal or spin–orbit terms, and none is a barrier. These values haven't been checked against measurements. A rebuilt layer's shift of levels depends on the structure that its search ended in, which all the methods share. In 76 such layers a second search moved it by a mean 22% (0.24 eV) in r²SCAN+rVV10, and by up to 2 eV, with a change of sign. It moved 78 plain overlayers' shifts by a mean 4%, and seven of those by 0.05 to 0.5 eV."], "members": [{"member": "F", "note": "Its own record lists a doubt.", "r²SCAN+rVV10": 1.62, "RPBE": 1.58, "rev-vdW-DF2": 1.6}, {"member": "Cl", "note": "Its own record lists a doubt.", "r²SCAN+rVV10": 0.6, "RPBE": 0.63, "rev-vdW-DF2": 0.6}, {"member": "Br", "note": "Its own record lists a doubt.", "r²SCAN+rVV10": 0.27, "RPBE": 0.3, "rev-vdW-DF2": 0.24}, {"member": "I", "note": "Its own record lists a doubt.", "r²SCAN+rVV10": 0.04, "RPBE": 0.09, "rev-vdW-DF2": 0.03}], "agreement": {"margin": 0.03, "all methods": {"on_each_member's_sign": {"agree": 3, "disagree": 0, "too_close_to_tell": 1}, "on_each_pair's_order": {"agree": 6, "disagree": 0}}, "RPBE against r²SCAN+rVV10": {"on_each_member's_sign": {"agree": 4, "disagree": 0}, "on_each_pair's_order": {"agree": 6, "disagree": 0}, "mean_difference": 0.0175, "mean_absolute_difference_as_percent_of_the_mean_size": 5.9, "mean_absolute_difference_in_changes_between_members_as_percent_of_their_mean_size": 5.3}, "rev-vdW-DF2 against r²SCAN+rVV10": {"on_each_member's_sign": {"agree": 3, "disagree": 0, "too_close_to_tell": 1}, "on_each_pair's_order": {"agree": 6, "disagree": 0}, "mean_difference": -0.015, "mean_absolute_difference_as_percent_of_the_mean_size": 2.4, "mean_absolute_difference_in_changes_between_members_as_percent_of_their_mean_size": 2.0}}}, {"quantity": "the energy to take off Ni(g), in eV", "methods_and_checks": ["r²SCAN+rVV10. Each value is one local removal from the lowest structure that a search found, with ligands from within 5 Å. What stays behind was only relaxed, so a value is an upper bound, and can jump by several eV between members with the atom that was within reach and how well its hole heals. All the methods share those structures, so their agreement doesn't make such a jump a trend in etching. None has been checked against a measurement. RPBE and rev-vdW-DF2 are single points on the r²SCAN+rVV10 structures and lattice, and of those only rev-vdW-DF2 has dispersion. The cell keeps the untreated lattice, so a modified layer can be strained. Energies have no zero-point, thermal or spin–orbit terms, and none is a barrier."], "members": [{"member": "F", "note": "Bonds cut: 3 Ni–Si and 1 Ni–F. Its own record lists a doubt.", "r²SCAN+rVV10": 5.66, "RPBE": 4.93, "rev-vdW-DF2": 5.66}, {"member": "Cl", "note": "Bonds cut: 3 Ni–Si and 1 Ni–Cl. Its own record lists a doubt.", "r²SCAN+rVV10": 5.59, "RPBE": 4.73, "rev-vdW-DF2": 5.51}, {"member": "Br", "note": "Bonds cut: 3 Ni–Si and 1 Ni–Br. Its own record lists a doubt.", "r²SCAN+rVV10": 5.55, "RPBE": 4.72, "rev-vdW-DF2": 5.56}, {"member": "I", "note": "Bonds cut: 3 Ni–Si and 1 Ni–I. Its own record lists a doubt.", "r²SCAN+rVV10": 5.51, "RPBE": 4.61, "rev-vdW-DF2": 5.52}], "agreement": {"margin": 0.03, "all methods": {"on_each_member's_sign": {"agree": 4, "disagree": 0}, "on_each_pair's_order": {"agree": 4, "disagree": 1, "too_close_to_tell": 1}}, "RPBE against r²SCAN+rVV10": {"on_each_member's_sign": {"agree": 4, "disagree": 0}, "on_each_pair's_order": {"agree": 5, "disagree": 0, "too_close_to_tell": 1}, "mean_difference": -0.83, "mean_absolute_difference_as_percent_of_the_mean_size": 14.9, "mean_absolute_difference_in_changes_between_members_as_percent_of_their_mean_size": 110.2}, "rev-vdW-DF2 against r²SCAN+rVV10": {"on_each_member's_sign": {"agree": 4, "disagree": 0}, "on_each_pair's_order": {"agree": 4, "disagree": 1, "too_close_to_tell": 1}, "mean_difference": -0.015, "mean_absolute_difference_as_percent_of_the_mean_size": 0.4, "mean_absolute_difference_in_changes_between_members_as_percent_of_their_mean_size": 57.1}}}, {"quantity": "the energy to take off NiX₂(g), in eV", "methods_and_checks": ["r²SCAN+rVV10. Each value is one local removal from the lowest structure that a search found, with ligands from within 5 Å. What stays behind was only relaxed, so a value is an upper bound, and can jump by several eV between members with the atom that was within reach and how well its hole heals. All the methods share those structures, so their agreement doesn't make such a jump a trend in etching. None has been checked against a measurement. RPBE and rev-vdW-DF2 are single points on the r²SCAN+rVV10 structures and lattice, and of those only rev-vdW-DF2 has dispersion. The cell keeps the untreated lattice, so a modified layer can be strained. Energies have no zero-point, thermal or spin–orbit terms, and none is a barrier."], "members": [{"member": "F", "note": "Bonds cut: 4 Ni–Si, 2 Si–F and 1 Ni–F. It had none of its 2 ligands, and took 2 from other atoms. Its own record lists a doubt.", "r²SCAN+rVV10": 5.15, "RPBE": 4.24, "rev-vdW-DF2": 5.21}, {"member": "Cl", "note": "Bonds cut: 3 Ni–Si, 1 Ni–Cl and 1 Si–Cl. It had 1 of its 2 ligands, and took 1 from other atoms. Its own record lists a doubt.", "r²SCAN+rVV10": 4.18, "RPBE": 2.41, "rev-vdW-DF2": 4.2}, {"member": "Br", "note": "Bonds cut: 5 Ni–Si, 2 Si–Br and 1 Ni–Br. It had none of its 2 ligands, and took 2 from other atoms. Its own record lists a doubt.", "r²SCAN+rVV10": 3.97, "RPBE": 2.17, "rev-vdW-DF2": 3.99}, {"member": "I", "note": "Bonds cut: 5 Ni–Si, 2 Si–I and 1 Ni–I. It had none of its 2 ligands, and took 2 from other atoms. With the rest in its lowest known form it would be 3.12 eV in r²SCAN+rVV10. Its own record lists a doubt.", "r²SCAN+rVV10": 3.26, "RPBE": 1.17, "rev-vdW-DF2": 3.27}], "agreement": {"margin": 0.03, "all methods": {"on_each_member's_sign": {"agree": 4, "disagree": 0}, "on_each_pair's_order": {"agree": 6, "disagree": 0}}, "RPBE against r²SCAN+rVV10": {"on_each_member's_sign": {"agree": 4, "disagree": 0}, "on_each_pair's_order": {"agree": 6, "disagree": 0}, "mean_difference": -1.64, "mean_absolute_difference_as_percent_of_the_mean_size": 39.7, "mean_absolute_difference_in_changes_between_members_as_percent_of_their_mean_size": 60.7}, "rev-vdW-DF2 against r²SCAN+rVV10": {"on_each_member's_sign": {"agree": 4, "disagree": 0}, "on_each_pair's_order": {"agree": 6, "disagree": 0}, "mean_difference": 0.0275, "mean_absolute_difference_as_percent_of_the_mean_size": 0.7, "mean_absolute_difference_in_changes_between_members_as_percent_of_their_mean_size": 2.6}}}, {"quantity": "the energy to take off SiX₄(g), in eV", "methods_and_checks": ["r²SCAN+rVV10. Each value is one local removal from the lowest structure that a search found, with ligands from within 5 Å. What stays behind was only relaxed, so a value is an upper bound, and can jump by several eV between members with the atom that was within reach and how well its hole heals. All the methods share those structures, so their agreement doesn't make such a jump a trend in etching. None has been checked against a measurement. RPBE and rev-vdW-DF2 are single points on the r²SCAN+rVV10 structures and lattice, and of those only rev-vdW-DF2 has dispersion. The cell keeps the untreated lattice, so a modified layer can be strained. Energies have no zero-point, thermal or spin–orbit terms, and none is a barrier."], "members": [{"member": "F", "note": "Bonds cut: 4 Ni–Si, 3 Si–F and 1 Ni–F. It had 1 of its 4 ligands, and took 3 from other atoms. Its own record lists a doubt.", "r²SCAN+rVV10": 1.12, "RPBE": -0.06, "rev-vdW-DF2": 0.76}, {"member": "Cl", "note": "Bonds cut: 3 Si–Cl and 1 Ni–Si. It had 3 of its 4 ligands, and took 1 from other atoms. Its own record lists a doubt.", "r²SCAN+rVV10": 1.81, "RPBE": -0.67, "rev-vdW-DF2": 1.6}, {"member": "Br", "note": "Bonds cut: 1 Ni–Br. It had 4 of its 4 ligands already. Its own record lists a doubt.", "r²SCAN+rVV10": 0.75, "RPBE": -0.54, "rev-vdW-DF2": 0.68}, {"member": "I", "note": "Bonds cut: 1 Ni–I. It had 4 of its 4 ligands already. Its own record lists a doubt.", "r²SCAN+rVV10": 0.96, "RPBE": -0.7, "rev-vdW-DF2": 0.88}], "agreement": {"margin": 0.03, "all methods": {"on_each_member's_sign": {"agree": 0, "disagree": 4}, "on_each_pair's_order": {"agree": 1, "disagree": 4, "too_close_to_tell": 1}}, "RPBE against r²SCAN+rVV10": {"on_each_member's_sign": {"agree": 0, "disagree": 4}, "on_each_pair's_order": {"agree": 2, "disagree": 3, "too_close_to_tell": 1}, "mean_difference": -1.65, "mean_absolute_difference_as_percent_of_the_mean_size": 142.5, "mean_absolute_difference_in_changes_between_members_as_percent_of_their_mean_size": 127.8}, "rev-vdW-DF2 against r²SCAN+rVV10": {"on_each_member's_sign": {"agree": 4, "disagree": 0}, "on_each_pair's_order": {"agree": 5, "disagree": 1}, "mean_difference": -0.18, "mean_absolute_difference_as_percent_of_the_mean_size": 15.5, "mean_absolute_difference_in_changes_between_members_as_percent_of_their_mean_size": 29.9}}}]}